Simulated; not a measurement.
{"property": "how strain changes a point defect's energies", "host": "silicon", "formula": "Si", "defect": "Ga on a site of Si paired with an interstitial Cr", "symbol": "Ga_Si–Cr_i", "method": "Plane-wave PAW DFT, in a supercell of 256 sites with one k-point away from Γ, Gaussian smearing of 0.01 eV and no symmetry, at 0 K and without vibrations, dispersion or spin–orbit coupling. Each charge starts from its own lowest site, structure and spin, which a search of many sites, rebonded shapes and random moves had found in r²SCAN and HSE06, without strain and with an older build. HSE06 relaxed the atoms to 0.005 eV/Å without strain, and to 0.01 at each strain of the series. DD-r²SCAN and r²SCAN each moved the atoms again, without strain. Each method has its own lattice and elastic constants, and its cutoff's middle is 390 eV in HSE06, 570 eV in DD-r²SCAN and 570 eV in r²SCAN. DD-r²SCAN is a dielectric-dependent global hybrid on r²SCAN, whose 8.5% of exact exchange is the inverse of r²SCAN's optical permittivity. G₀W₀ gives only the slope of the host's gap, on r²SCAN's orbitals and lattice and among 6×6×6 k-points, and warned that its gap or screening isn't converged. Each relaxed cell was searched for lower electronic states, with an open shell's net spin held. A strained one starts from the unstrained structure and magnetic order, so another form may come lower under strain. Dipoles come from the stress less the perfect supercell's, averaged over the defect's own symmetry. Charged formation energies have Kumagai and Oba's correction, with r²SCAN's static permittivity and its slope in the strain. Their dipoles take the band edge's own slope, in place of the program's estimated offset.", "known_error": "Against measurements, and as a share of their mean size, HSE06 missed the volumes of 12 dopants in Si, Ge, GaAs and diamond by 20% on average, the pressure shifts of 16 levels in Si, Ge, GaAs and InP by 19%, and the traceless dipoles of 6 defects in Si and diamond by 26%, with every clear sign right. Most of those levels' shifts are largely the band's own. No other host was checked, and so no oxide or nitride.", "definitions": "Strain and stress are positive in tension. The conventional cell's a lies along x and its b in the plane of x and y, and tensors are listed as xx, yy, zz, yz, xz and xy. The elastic dipole is minus the formation energy's slope in the strain, with the atoms' chemical potentials fixed. The relaxation volume is that energy's slope in the pressure, where 1 Å³ is 6.24 meV/GPa. It's the crystal's change of volume at a fixed number of sites. An atom's listed neighbours are only its nearest, and may leave out bonds that are over about a tenth longer. A charged defect's values depend on where its electrons go, and have the Fermi level tied to the valence band's top unless they name the conduction band. Where a strain splits either edge, dipoles and slopes take its mean, while the series takes the highest valence state and the lowest conduction one. Under biaxial strain the crystal is a film on the named plane with a free face, and under uniaxial stress a bar along the named direction with free sides, both by linear elasticity. Slopes are for the printed orientation under each equivalent plane or direction. The series takes at each sign the one that lowers the energy most, as if the defect could turn. Each charge is oriented and turned by itself, so the difference of two charges' printed slopes needn't be a level's.", "notes": [], "host_crystal": {"space_group": "Fd-3m", "a_b_c_Å": {"HSE06": [5.439, 5.439, 5.439], "DD-r²SCAN": [5.438, 5.438, 5.438], "r²SCAN": [5.444, 5.444, 5.444]}, "volume_per_atom_Å3": {"HSE06": 20.11, "DD-r²SCAN": 20.1, "r²SCAN": 20.17}, "bulk_modulus_GPa": {"HSE06": 98, "DD-r²SCAN": 99, "r²SCAN": 97}, "elastic_constants_in_HSE06_GPa": {"C11": 169, "C12": 63, "C44": 81}, "band_gap_eV": {"HSE06": 1.14, "DD-r²SCAN": 1.13, "r²SCAN": 0.77}, "gap_under_pressure_meV_per_GPa": {"HSE06": -17.8, "DD-r²SCAN": -17.0, "r²SCAN": -17.7, "G₀W₀": -15.4}, "dipole_to_add_per_unit_charge_for_the_conduction_band_in_HSE06_eV": [-1.7, -1.7, -1.7, 0.0, 0.0, 0.0]}, "states": [{"charge": 1, "net_spin_μB": 4, "structure_in_HSE06": {"point_group_within_0.04_Å": "m", "in_words": "One Ga has 4 Si at 2.33 to 2.53 Å and 1 Cr at 2.47 Å, and lies 0.23 Å from a site of Si, which in the perfect crystal has 4 neighbours at a mean 2.35 Å. One Cr lies between the sites, with 1 Ga at 2.47 Å and 9 Si at 2.52 to 2.82 Å. The largest moments, in μB, are 3.42 on Cr.", "nearest_atoms_Å": ["Ga -0.75 0.70 -0.69", "Cr 0.75 -0.70 0.69", "Si -2.03 2.06 -2.07", "Si -2.00 -0.80 0.79", "Si 2.26 0.66 2.19", "Si 2.26 -2.20 -0.66", "Si 0.85 1.97 0.79", "Si -0.65 -2.19 2.18", "Si 0.85 -0.80 -1.96", "Si 0.79 -0.77 3.48", "Si 0.79 -3.49 0.76", "Si 3.57 -0.76 0.76"]}, "Bader_charges_and_volumes_in_HSE06": "Ga +0.15 e and 18.4 Å³; Cr +0.80 e and 12.1 Å³", "elastic_dipole_eV": {"HSE06": [9.3, 5.8, 5.8, -1.4, 0.7, -0.7], "DD-r²SCAN": [8.7, 5.3, 5.3, -1.5, 0.7, -0.7], "r²SCAN": [7.9, 4.8, 4.8, -1.5, 0.7, -0.7]}, "relaxation_volume_Å3": {"HSE06": 11.4, "DD-r²SCAN": 10.4, "r²SCAN": 9.7}, "relaxation_volume_with_the_Fermi_level_at_the_conduction_band_Å3": {"HSE06": 8.5, "DD-r²SCAN": 7.7, "r²SCAN": 6.8}, "slopes_of_the_formation_energy": {"meV_per_%_of_biaxial_strain": {"(0 0 1), (0 1 0)": {"HSE06": -108, "DD-r²SCAN": -101, "r²SCAN": -92}, "(1 0 0)": {"HSE06": -48, "DD-r²SCAN": -42, "r²SCAN": -38}}, "meV_per_%_of_strain_under_uniaxial_stress": {"[1 1 0], [1 0 -1]": {"HSE06": -43, "DD-r²SCAN": -40, "r²SCAN": -36}, "[1 -1 0], [1 0 1]": {"HSE06": -58, "DD-r²SCAN": -54, "r²SCAN": -50}, "[0 1 1]": {"HSE06": -7, "DD-r²SCAN": -4, "r²SCAN": -2}, "[0 1 -1]": {"HSE06": -37, "DD-r²SCAN": -35, "r²SCAN": -33}}}}, {"charge": 0, "net_spin_μB": 5, "structure_in_HSE06": {"point_group_within_0.04_Å": "3m", "in_words": "One Cr lies between the sites, with 3 Si at 2.50 Å, 1 Ga at 2.50 Å and 6 Si at 2.73 to 2.76 Å. One Ga has 4 Si at 2.33 to 2.46 Å and 1 Cr at 2.50 Å, and lies 0.18 Å from a site of Si, which in the perfect crystal has 4 neighbours at a mean 2.35 Å. The largest moments, in μB, are 3.73 on Cr, 0.11 on Si, 0.11 on Si and 0.11 on Si.", "nearest_atoms_Å": ["Cr -0.72 -0.72 0.72", "Ga 0.72 0.72 -0.72", "Si 2.07 2.07 -2.07", "Si 2.01 -0.76 0.76", "Si -0.76 2.01 0.76", "Si -0.76 -0.76 -2.01", "Si 0.69 -2.17 2.18", "Si -2.17 0.69 2.18", "Si -2.18 -2.17 -0.69", "Si -0.74 -3.48 0.74", "Si -3.48 -0.74 0.74", "Si -0.74 -0.74 3.48"]}, "Bader_charges_and_volumes_in_HSE06": "Cr +0.69 e and 12.2 Å³; Ga +0.15 e and 18.0 Å³", "elastic_dipole_eV": {"HSE06": [6.9, 6.9, 6.9, -0.3, -0.3, 0.3], "DD-r²SCAN": [6.3, 6.3, 6.3, -0.2, -0.2, 0.2], "r²SCAN": [5.7, 5.7, 5.7, -0.2, -0.2, 0.2]}, "relaxation_volume_Å3": {"HSE06": 11.3, "DD-r²SCAN": 10.3, "r²SCAN": 9.5}, "slopes_of_the_formation_energy": {"meV_per_%_of_biaxial_strain": {"(0 0 1), (0 1 0), (1 0 0)": {"HSE06": -87, "DD-r²SCAN": -80, "r²SCAN": -73}}, "meV_per_%_of_strain_under_uniaxial_stress": {"[1 1 0], [1 0 -1], [0 1 -1]": {"HSE06": -44, "DD-r²SCAN": -40, "r²SCAN": -36}, "[1 -1 0], [0 1 1], [1 0 1]": {"HSE06": -38, "DD-r²SCAN": -35, "r²SCAN": -32}}}}], "levels": [{"transition": "(+1/0)", "above_the_valence_band_eV": {"HSE06": 0.27, "DD-r²SCAN": 0.24, "r²SCAN": 0.11}, "growth_of_its_distance_from_the_valence_band_meV_per_GPa": {"HSE06": -1, "DD-r²SCAN": -1, "r²SCAN": -1}, "growth_of_its_distance_from_the_conduction_band_meV_per_GPa": {"HSE06": -17, "DD-r²SCAN": -16, "r²SCAN": -17}}], "agreement_of_the_methods": "Each of the defect's volumes and slopes has 3 methods. Of the 12 that aren't close to zero, they agree on every sign, and their range is a median 15% of the largest size. With r²SCAN in a supercell of 512 sites with its own shape and k-point, the relaxation volume of the charge +1 is 9.7 Å³ against 9.7, which differs by 0% of the host's volume per atom. Its dipole's components change by up to 0.2 eV and its principal values by 0.2, of at most 8.3. With r²SCAN in a supercell of 512 sites with its own shape and k-point, the relaxation volume of the charge 0 is 9.5 Å³ against 9.5, which differs by 0% of the host's volume per atom. Its dipole's components change by up to 0.0 eV and its principal values by 0.0, of at most 6.2.", "series_in_HSE06": {"hydrostatic_pressure": {"volume_change_%": [-1.5, 0.0, 1.5], "pressure_GPa": [1.52, 0.0, -1.42], "band_gap_eV": [1.109, 1.136, 1.162], "charge_+1": {"change_in_formation_energy_meV": [106, 0, -103], "the_same_at_the_conduction_band_meV": [79, 0, -77], "mean_distance_from_Ga_to_its_4_nearest_Si_Å": [2.446, 2.459, 2.473], "mean_distance_from_Cr_to_its_1_nearest_Ga_Å": [2.462, 2.468, 2.474]}, "charge_0": {"change_in_formation_energy_meV": [105, 0, -102], "mean_distance_from_Cr_to_its_9_nearest_Si_Å": [2.648, 2.661, 2.675], "mean_distance_from_Ga_to_its_4_nearest_Si_Å": [2.418, 2.43, 2.442]}, "(+1/0)_above_the_valence_band_eV": [0.27, 0.271, 0.272]}, "biaxial_strain_on_(0 0 1)_unless_another_is_named": {"strain_%": [-2.0, -1.0, 0.0, 1.0, 2.0], "stress_GPa": [-3.92, -1.9, 0.0, 1.8, 3.49], "volume_change_per_unit_strain": 1.26, "band_gap_eV": [0.89, 1.015, 1.136, 0.965, 0.799], "rise_of_the_valence_top_beyond_its_mean_slope_meV": [97, 46, 0, 86, 169], "what_spin–orbit_coupling_would_add_to_that_rise_meV": [0, 0, 0, -14, -16], "charge_+1": {"plane": ["(1 0 0)", "(1 0 0)", null, "(0 0 1)", "(0 0 1)"], "change_in_formation_energy_meV": [184, 91, 0, -37, -76], "the_same_at_the_conduction_band_meV": [-62, -30, 0, -208, -413], "mean_distance_from_Ga_to_its_4_nearest_Si_Å": [2.438, 2.448, 2.459, 2.471, 2.483], "mean_distance_from_Cr_to_its_1_nearest_Ga_Å": [2.461, 2.464, 2.468, 2.474, 2.48]}, "charge_0": {"change_in_formation_energy_meV": [171, 86, 0, -87, -176], "mean_distance_from_Cr_to_its_9_nearest_Si_Å": [2.639, 2.65, 2.661, 2.673, 2.684], "mean_distance_from_Ga_to_its_4_nearest_Si_Å": [2.41, 2.42, 2.43, 2.44, 2.451]}, "(+1/0)_above_the_valence_band_eV": [0.259, 0.267, 0.271, 0.221, 0.172]}, "uniaxial_stress_along_[1 1 0]_unless_another_is_named": {"strain_%": [-1.0, 0.0, 1.0], "stress_GPa": [-1.76, 0.0, 1.7], "volume_change_per_unit_strain": 0.59, "band_gap_eV": [1.027, 1.136, 1.048], "rise_of_the_valence_top_beyond_its_mean_slope_meV": [74, 0, 40], "what_spin–orbit_coupling_would_add_to_that_rise_meV": [-13, 0, -5], "charge_+1": {"direction": ["[0 1 1]", null, "[1 -1 0]"], "change_in_formation_energy_meV": [78, 0, -22], "the_same_at_the_conduction_band_meV": [-31, 0, -111], "mean_distance_from_Ga_to_its_4_nearest_Si_Å": [2.456, 2.459, 2.465], "mean_distance_from_Cr_to_its_1_nearest_Ga_Å": [2.467, 2.468, 2.473]}, "charge_0": {"direction": ["[1 -1 0]", null, "[1 1 0]"], "change_in_formation_energy_meV": [37, 0, -44], "mean_distance_from_Cr_to_its_9_nearest_Si_Å": [2.656, 2.661, 2.667], "mean_distance_from_Ga_to_its_4_nearest_Si_Å": [2.426, 2.43, 2.435]}, "(+1/0)_above_the_valence_band_eV": [0.23, 0.271, 0.25]}}, "run_times": ["HSE06 relaxation and search for lower states of the perfect supercell, in the DFT code (256 atoms): 30 s on one H200.", "HSE06 relaxation and search for lower states, in the DFT code, 2 runs (257 atoms): 52 to 69 s each on one H100.", "HSE06 relaxations and searches for lower states under strain of the perfect supercell, in the DFT code, 2 runs (256 atoms): 59 to 105 s each on one H100.", "HSE06 relaxations and searches for lower states under strain of the perfect supercell, in the DFT code, 4 runs (256 atoms): 61 to 110 s each on one H200.", "HSE06 relaxations and searches for lower states under strain, in the DFT code, 2 runs (257 atoms): 279 to 417 s each on one H100.", "DD-r²SCAN relaxation and search for lower states of the perfect supercell, in the DFT code (256 atoms): 62 s on one H200.", "DD-r²SCAN relaxation and search for lower states, in the DFT code, 2 runs (257 atoms): 72 to 102 s each on one H100.", "r²SCAN relaxation and search for lower states of the perfect supercell, in the DFT code (256 atoms): 229 s on 16 vCPUs (AMD EPYC).", "r²SCAN relaxation and search for lower states, in the DFT code, 2 runs (257 atoms): 557 to 1,035 s each on 16 vCPUs (AMD EPYC 9755).", "r²SCAN relaxation and search for lower states of the perfect supercell, in the DFT code (512 atoms): 542 s on 32 vCPUs (AMD EPYC).", "r²SCAN relaxation and search for lower states, in the DFT code, 2 runs (513 atoms): 1,962 to 2,704 s each on 32 vCPUs (AMD EPYC 9755, Intel Xeon)."]}